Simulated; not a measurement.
{"formula": "K2MgSi3O8", "space_group": "P1", "property": "effective masses", "method": {"name": "r²SCAN without spin–orbit coupling or phonons, as the bare bands' conductivity masses, averaged over each edge's carriers at 300 K", "program": "The DFT code and BoltzTraP2 26.3.1", "known_error": "We have no test on bands as narrow as its holes', whose masses depend strongly on the functional, and whose real carriers often hop as small polarons, while in our tests the electrons' masses of 12 semiconductors were 8% off HSE06's."}, "notes": ["A carrier's mass is the harmonic mean over directions.", "The distance to the next band is the least at one k-point, among the states within 0.1 eV of the edge.", "Values are capped at 50 mₑ. A heavier mass is only rough, and the interpolation's noise can make it far too light.", "Coordinates of k are in the reciprocal axes of the conventional cell.", "The remaining notes are on the crystal's structure and ground state.", "The gap in r²SCAN is typically 20 to 30% too narrow, by our tests."], "structure": {"cell": {"a": 5.195, "b": 6.735, "c": 6.797, "alpha": 85.01, "beta": 68.2, "gamma": 67.42}, "sites": [["K", "1a", 0, 0, 0], ["K", "1a", 0.4454, 0.6099, 0.3924], ["Mg", "1a", 0.1604, 0.1864, 0.4263], ["Si", "1a", 0.3385, 0.3974, 0.9544], ["Si", "1a", 0.6638, 0.0176, 0.6033], ["Si", "1a", 0.8059, 0.5954, 0.8052], ["O", "1a", 0.3719, 0.26, 0.1497], ["O", "1a", 0.4071, 0.9758, 0.5609], ["O", "1a", 0.4691, 0.5902, 0.9365], ["O", "1a", 0.5277, 0.2569, 0.7293], ["O", "1a", 0.7636, 0.848, 0.7797], ["O", "1a", 0.9461, 0.0145, 0.399], ["O", "1a", 0.9731, 0.4627, 0.5843], ["O", "1a", 0.9856, 0.5149, 0.973]], "relaxed_in": "r²SCAN", "starting_structure": "a guess, made by putting other elements into another crystal's structure, and relaxing or resizing it with learned potentials"}, "values": {"electron_mass_mₑ": 0.5, "electron_masses_by_direction_mₑ": {"at 21° from [1−1−1]": 0.51, "across that direction": 0.49}, "electron_density_of_states_mass_mₑ": 0.49, "effective_density_of_conduction_states_at_300_K_per_cm3": 8.7e+18, "conduction_bottom_at": "Γ", "distance_to_the_next_conduction_band_eV": 2.85, "hole_mass_mₑ": 24, "hole_masses_by_direction_mₑ": {"along [10−1]": 9.4, "at 6° from [1−10]": "over 50", "at 9° from [111]": "over 50"}, "hole_density_of_states_mass_mₑ": 22, "effective_density_of_valence_states_at_300_K_per_cm3": 2.5e+21, "valence_top_at": "near k = (−0.29, 0.12, 0.25)", "distance_to_the_next_valence_band_eV": 0.1}, "ground_state": {"method": "r²SCAN", "program": "dft", "energy_above_hull_meV_per_atom": 0, "magnetic_order": "none"}, "notes_on_the_results": {"notes": ["Holes, whose edge lies at a point near k = (−0.29, 0.12, 0.25): 9.42 mₑ along [10−1], 71 at 6° from [1−10] and 160 at 9° from [111], with a harmonic mean of 23.7. Their density-of-states mass, with all bands and valleys, is 21.7 mₑ. At the edge's own wavevector, the next band lies 0.30 eV lower. Among the states within 0.1 eV of the edge, that vertical distance falls to about 0.10 eV."]}, "run_times": {"this_property": ["r²SCAN single point with band energies, 5 runs (14 atoms, 60 k-points): from 10 s (bands at 232 k-points) to 22 s (bands at 320 k-points) on 16 vCPUs, summing to 77 s.", "r²SCAN single point with band energies (14 atoms, 60 k-points, bands at 1 k-point): 27 s on 4 vCPUs (Intel Xeon).", "BoltzTraP2, band interpolation and Boltzmann transport (14 atoms, 4 bands, 560 irreducible k-points): 12 s on 4 vCPUs (AMD EPYC).", "Together these used 23 vCPU-minutes."]}}